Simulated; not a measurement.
{"formula": "Fr2KH3", "space_group": "Immm", "property": "band gap", "method": {"name": "HSE06, without phonons or spin–orbit coupling, but for the values that name the coupling", "program": "dft", "known_error": "In our tests on 150 semiconductors to which it gave 1 to 4 eV, HSE06 missed the measured gap by 0.3 eV on average, and was up to about 1 eV too narrow in ionic ones."}, "notes": ["The change that spin–orbit coupling makes to the gap is from HSE06 made self-consistent with it.", "Coordinates of k are in the reciprocal axes of the conventional cell.", "The remaining notes are on the crystal's structure and ground state.", "Nearly all the compounds of Fr from which the hull is built are copies of like elements' compounds, so a missing competing phase is likelier than usual."], "values": {"band_gap_eV": 3.09, "gap_type": "indirect", "valence_top_at": "zone-boundary point k = (0, 0.5, 0.5)", "conduction_bottom_at": "zone-boundary point k = (0.5, 0.5, 0)", "least_direct_gap_eV": 3.14, "least_direct_gap_at": "zone-boundary point k = (0, 0.5, 0.5)", "band_gap_with_spin_orbit_eV": 3.05, "least_direct_gap_with_spin_orbit_eV": 3.1}, "structure": {"cell": {"a": 4.271, "b": 6.215, "c": 13.226}, "sites": [["Fr", "4i", 0, 0, 0.3307], ["K", "2a", 0, 0, 0], ["H", "2d", 0.5, 0, 0.5], ["H", "4j", 0.5, 0, 0.1422]], "relaxed_in": "r²SCAN+rVV10", "starting_structure": "a guess, made by putting other elements into another crystal's structure, with its cell estimated from like compounds, by learned potentials and a fit to DFT's volumes"}, "ground_state": {"method": "r²SCAN+rVV10", "program": "dft", "energy_above_hull_meV_per_atom": 23, "band_gap_eV": 2.48, "band_gap_with_spin_orbit_eV": 2.45, "magnetic_order": "none"}, "run_times": {"this_property": ["HSE06 single point with band energies, 2 runs (6 atoms): 6 s (48 k-points, bands at 3 k-points) and 6 s (32 k-points, bands at 1 k-point) on 16 vCPUs.", "HSE06+SOC single point with band energies (6 atoms, 32 k-points, bands at 1 k-point): 2.8 min on 32 vCPUs (Intel Xeon).", "Together these used 94 vCPU-minutes."]}}